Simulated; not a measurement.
{"formula": "BaGeSe3", "space_group": "P2_1/c", "property": "effective masses", "method": {"name": "r²SCAN+rVV10 without spin–orbit coupling or phonons, as the bare bands' conductivity masses, averaged over each edge's carriers at 300 K", "program": "The DFT code and BoltzTraP2 26.3.1", "known_error": "In our tests against HSE06 with spin–orbit coupling, r²SCAN's mean masses were 8% off for the electrons of 12 semiconductors and 13% off for the holes of nine, which were mostly too light."}, "notes": ["A carrier's mass is the harmonic mean over directions.", "The distance to the next band is the least at one k-point, among the states within 0.1 eV of the edge.", "Coordinates of k are in the reciprocal axes of the conventional cell.", "The remaining notes are on the crystal's structure and ground state.", "The gap in r²SCAN+rVV10 is typically 20 to 30% too narrow, by our tests."], "caution": "The crystal's structure or ground state is in some doubt; see the notes after the results.", "values": {"electron_mass_mₑ": 0.74, "electron_masses_by_direction_mₑ": {"at 4° from the normal to the bc plane": 0.38, "at 4° from c": 0.84, "along b": 4.1}, "electron_density_of_states_mass_mₑ": 2.9, "effective_density_of_conduction_states_at_300_K_per_cm3": 1.2e+20, "conduction_bottom_at": "near k = (0.17, 0.23, −0.34)", "distance_to_the_next_conduction_band_eV": 0.06, "hole_mass_mₑ": 1.1, "hole_masses_by_direction_mₑ": {"along b": 0.55, "at 4° from c": 1.4, "at 4° from the normal to the bc plane": 6.3}, "hole_density_of_states_mass_mₑ": 2.6, "effective_density_of_valence_states_at_300_K_per_cm3": 1e+20, "valence_top_at": "near k = (0.03, 0.47, 0.05)", "distance_to_the_next_valence_band_eV": 0.0}, "structure": {"cell": {"a": 15.626, "b": 6.057, "c": 13.96, "beta": 116.18}, "sites": [["Ba", "4e", 0.136, 0.2391, 0.1087], ["Ba", "4e", 0.3633, 0.7447, 0.4726], ["Ge", "4e", 0.0749, 0.6465, 0.3054], ["Ge", "4e", 0.4254, 0.15, 0.7323], ["Se", "4e", 0.0839, 0.2522, 0.8213], ["Se", "4e", 0.1056, 0.7474, 0.4785], ["Se", "4e", 0.1822, 0.7364, 0.2383], ["Se", "4e", 0.3191, 0.2406, 0.5589], ["Se", "4e", 0.3955, 0.2497, 0.8757], ["Se", "4e", 0.4157, 0.7489, 0.2373]], "relaxed_in": "r²SCAN+rVV10", "starting_structure": "a guess, made by putting other elements into another crystal's structure, and relaxing or resizing it with learned potentials"}, "ground_state": {"method": "r²SCAN+rVV10", "program": "dft", "energy_above_hull_meV_per_atom": 0, "magnetic_order": "none"}, "notes_on_the_results": {"notes": ["The remaining notes are on the crystal's structure and ground state.", "Learned potentials relaxed some other structures of this formula and put them higher, and DFT didn't calculate them, so one may still be lower."]}, "run_times": {"this_property": ["r²SCAN+rVV10 single point with band energies, 7 runs (40 atoms, 12 k-points): from 16 s (bands at 2 k-points) to 11 min (bands at 243 k-points) on 16 vCPUs, summing to 27 min.", "BoltzTraP2, band interpolation and Boltzmann transport (40 atoms, 16 bands, 663 irreducible k-points): 14 s on 4 vCPUs (Intel Xeon).", "Together these used 7.3 vCPU-hours."]}}